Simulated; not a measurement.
{"material": "perovskite SrTiO₃ with 1 Bi for Sr and 1 Sc for Ti in 8 formula units, with its cations in a quasi-random order, stress-free", "wanted": "its energy against competing phases", "series": ["perovskite SrTiO₃ with 1 M for Sr and 1 Sc for Ti in 8 formula units, with its cations in a quasi-random order, stress-free: M changes", "perovskite SrTiO₃ with n times 1 Bi for Sr and 1 Sc for Ti, with its cations in a quasi-random order, stress-free: the share changes", "perovskite ATiO₃ with 1 Bi for A and 1 Sc for Ti in 8 formula units, with its cations in a quasi-random order, stress-free: A changes"], "method": "Plane-wave PAW DFT in VASP 6.6.1 (a patched build, r10 and r13), at 0 K and without spin, in a neutral periodic cell, Sr₇BiTi₇ScO₂₄. It has a cutoff of 600 eV, mostly the GW potentials, a correction for Pulay stress, and 8 k-points, moved a quarter of a step off Γ. Its cations' order is the one in that cell whose pair correlations are nearest to a random alloy's. The learned potential PET-MAD searched for distortions from 34 shaken starts, and PBEsol relaxed its lowest 3 minima and went on from the lowest. Each functional relaxed the atoms and the lattice itself, and went on downhill wherever a vibration at Γ was unstable, alone or with a strain, whose stiffness was taken from the learned potential. So only distortions with this cell's period were tried. Each other phase has its own search and relaxations, in a cell and on a k-mesh of its own. HSE06's energies are for the r²SCAN+rVV10 structures, as PBEsol's on a fine k-mesh plus the hybrid's change from it on a coarse one.", "definitions": "A formula unit is that of the undoped host, SrTiO₃, with its share of any added or missing atoms. Energies have no zero-point or thermal part, and no surfaces. A cell's framework is the bonds of the cations on Ti's sites, up to 1.3 times each one's mean length. The cell counts as its phase while it keeps most of the ideal framework's bonds, gains few others, and keeps roughly its shape, so it may be tilted, distorted, or rebuilt around a dopant. Coordinations are Hoppe's effective ones. Other compounds of these elements, which weren't tried, may lie lower.", "known_errors": ["These energies have no check against measurements for such oxides.", "In four cases, finer k-meshes moved these energies by up to 1.5 meV per formula unit (6% of that difference), and HSE06's by up to 4 meV (1% of that one).", "A doped cell is one arrangement, and not an average over them. So the arrangement, and the cell's shape, can decide the sign of a change, and of a trend with the share.", "The learned potential slightly favours polar forms. Of the first 135 cells that were searched again from another seed, two ended lower, by 1 and 4 meV per formula unit. "], "doubts": ["Some of these results are doubtful; see the notes after them."], "a_formula_unit_could_split_into": {"perovskite SrTiO₃": 0.875, "perovskite BiScO₃": 0.125}, "its energy over the compounds into which it could split, in meV per formula unit": {"r²SCAN+rVV10": 57.3, "PBEsol": 50.5, "LDA": 58.8, "HSE06": 54.7, "methods_agree_on_the_sign": "yes"}, "each_phase_in_r²SCAN+rVV10": {"perovskite": {"space_group": "R3", "a_b_c_A": [3.926, 3.926, 3.926], "volume_per_formula_unit_A3": 60.5, "mean_bond_A_and_coordination": {"Sr": [2.709, 10.3], "Bi": [2.391, 5.7], "Ti": [1.942, 5.6], "Sc": [2.06, 5.9]}, "framework's_bonds": {"ideal": 48, "lost": 0, "new": 0}, "largest_shift_from_an_ideal_site_A": 0.49, "HSE06_gap_eV": 3.93}, "perovskite SrTiO₃": {"space_group": "Cc", "a_b_c_A": [3.899, 3.899, 3.894], "volume_per_formula_unit_A3": 59.2, "mean_bond_A_and_coordination": {"Sr": [2.743, 11.7], "Ti": [1.949, 5.9]}, "framework's_bonds": {"ideal": 24, "lost": 0, "new": 0}, "largest_shift_from_an_ideal_site_A": 0.13, "HSE06_gap_eV": 3.49}, "perovskite BiScO₃": {"space_group": "R3c", "a_b_c_A": [4.076, 4.076, 4.076], "volume_per_formula_unit_A3": 67.71, "mean_bond_A_and_coordination": {"Bi": [2.366, 5.6], "Sc": [2.103, 5.8]}, "framework's_bonds": {"ideal": 24, "lost": 0, "new": 0}, "largest_shift_from_an_ideal_site_A": 0.75, "HSE06_gap_eV": 4.25}}, "notes_on_the_results": {"doubts": ["The perovskite BiScO₃ cell ends in another form in the LDA than in r²SCAN+rVV10 and PBEsol, so their values are for different structures, in which some distances differ by about 0.6 Å or more, even at one volume."]}, "run_times": ["a search with the learned potential PET-MAD, 3 runs (20 to 40 atoms): 102 to 236 s each on 16 vCPUs (AMD EPYC, Intel Xeon).", "PBEsol relaxation in VASP, 4 runs (40 atoms): 355 to 1,189 s each on 32 vCPUs (AMD EPYC, Intel Xeon).", "PBEsol forces on displaced atoms in VASP, 5 runs (40 atoms): 1,195 to 1,601 s each on 32 vCPUs (AMD EPYC, Intel Xeon).", "r²SCAN+rVV10 relaxation in VASP (40 atoms): 1,489 s on 32 vCPUs (AMD EPYC).", "PBEsol permittivity and Born charges by perturbation theory in VASP, 2 runs (40 atoms): 2,336 to 2,569 s each on 32 vCPUs (AMD EPYC, Intel Xeon).", "r²SCAN+rVV10 forces on displaced atoms in VASP, 3 runs (40 atoms): 749 to 1,259 s each on 32 vCPUs (AMD EPYC).", "LDA relaxation in VASP (40 atoms): 664 s on 32 vCPUs (AMD EPYC).", "LDA forces on displaced atoms in VASP (40 atoms): 942 s on 32 vCPUs (Intel Xeon).", "r²SCAN+rVV10 relaxation under constant forces in VASP, 4 runs (40 atoms): 931 to 1,801 s each on 32 vCPUs (AMD EPYC, Intel Xeon).", "r²SCAN+rVV10 levels on a fine mesh in VASP (40 atoms): 1,092 s on 32 vCPUs (AMD EPYC).", "PBEsol relaxation under constant forces in VASP, 2 runs (40 atoms): 423 to 453 s each on 32 vCPUs (AMD EPYC, Intel Xeon).", "PBEsol levels on a fine mesh in VASP, 2 runs (40 atoms): 526 to 765 s each on 32 vCPUs (AMD EPYC).", "LDA permittivity and Born charges by perturbation theory in VASP (40 atoms): 1,766 s on 32 vCPUs (AMD EPYC).", "LDA relaxation under constant forces in VASP, 2 runs (40 atoms): 403 to 555 s each on 32 vCPUs (AMD EPYC).", "LDA levels on a fine mesh in VASP (40 atoms): 601 s on 32 vCPUs (Intel Xeon).", "HSE06 single point in VASP, 3 runs (20 to 40 atoms): 371 to 861 s each on 32 vCPUs (AMD EPYC).", "dielectric-dependent hybrid single point in VASP (40 atoms): 808 s on 32 vCPUs (AMD EPYC).", "PBEsol relaxation in VASP, 7 runs (20 atoms): 125 to 335 s each on 16 vCPUs (AMD EPYC, Intel Xeon).", "PBEsol forces on displaced atoms in VASP, 6 runs (20 atoms): 828 to 1,398 s each on 16 vCPUs (AMD EPYC, Intel Xeon).", "r²SCAN+rVV10 relaxation in VASP, 5 runs (20 atoms): 293 to 1,327 s each on 16 vCPUs (AMD EPYC, Intel Xeon).", "PBEsol permittivity and Born charges by perturbation theory in VASP, 3 runs (20 atoms): 1,178 to 1,308 s each on 16 vCPUs (AMD EPYC).", "r²SCAN+rVV10 forces on displaced atoms in VASP, 5 runs (20 atoms): 593 to 1,034 s each on 16 vCPUs (AMD EPYC, Intel Xeon).", "LDA relaxation in VASP, 5 runs (20 atoms): 139 to 856 s each on 16 vCPUs (AMD EPYC, Intel Xeon).", "LDA forces on displaced atoms in VASP, 5 runs (20 atoms): 135 to 638 s each on 16 vCPUs (AMD EPYC).", "PBEsol levels on a fine mesh in VASP, 2 runs (20 atoms): 176 to 255 s each on 16 vCPUs (AMD EPYC)."]}